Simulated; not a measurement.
{"formula": "Sr6Ta2O11", "space_group": "P1", "property": "surface energy and band edges", "of": {"face": "(0 0 1)", "terminations": ["SrO, with O at 0.99 Å, TaO at 1.53 Å, O at 2.05 Å, SrO at 3.05 Å, Sr at 3.62 Å and 3 O at 5.14 Å beneath it as cut", "Sr, with 2 O at 1.49 Å and O at 1.59 Å beneath it as cut"]}, "method": {"name": "r²SCAN on a slab", "program": "dft"}, "notes": ["The cut breaks 22.7 Sr–O (2.45 to 2.67 Å) bonds per nm², for the two new faces together.", "The slab's two sides differ, so its energy and stress are their means, and any pair of numbers is in the order of the terminations.", "The slab is bare and stoichiometric. A learned potential (PET-OMat) chose its cut.", "The values leave out spin–orbit coupling.", "The remaining notes are on the crystal's structure and ground state.", "In a wide-gap oxide of Ti, V, Nb, Ta, Mo or W, the gap in r²SCAN is typically 0 to 15% below the measured edge of absorption, by our tests."], "caution": "Some of these results are doubtful; see the notes after them.", "structure": {"cell": {"a": 5.954, "b": 5.966, "c": 19.298, "alpha": 81.73, "beta": 82.44, "gamma": 60.07}, "sites": [["Sr", "1a", 0, 0, 0], ["Sr", "1a", 0.0256, 0.0806, 0.8167], ["Sr", "1a", 0.1771, 0.2619, 0.4031], ["Sr", "1a", 0.227, 0.3584, 0.2198], ["Sr", "1a", 0.3083, 0.3153, 0.031], ["Sr", "1a", 0.3883, 0.4431, 0.6894], ["Sr", "1a", 0.4731, 0.588, 0.5004], ["Sr", "1a", 0.5251, 0.634, 0.318], ["Sr", "1a", 0.6629, 0.7177, 0.9021], ["Sr", "1a", 0.6915, 0.7953, 0.7196], ["Sr", "1a", 0.8275, 0.8898, 0.53], ["Sr", "1a", 0.8763, 0.0434, 0.1891], ["Ta", "1a", 0.0281, 0.2448, 0.6099], ["Ta", "1a", 0.3413, 0.3997, 0.8602], ["Ta", "1a", 0.6735, 0.6795, 0.1099], ["Ta", "1a", 0.8482, 0.9567, 0.3596], ["O", "1a", 0.004, 0.6796, 0.1099], ["O", "1a", 0.0535, 0.5185, 0.796], ["O", "1a", 0.0815, 0.0699, 0.2971], ["O", "1a", 0.0965, 0.6712, 0.9241], ["O", "1a", 0.1481, 0.7036, 0.4169], ["O", "1a", 0.1602, 0.061, 0.5296], ["O", "1a", 0.1858, 0.4721, 0.5815], ["O", "1a", 0.2167, 0.1076, 0.6906], ["O", "1a", 0.2324, 0.1551, 0.9129], ["O", "1a", 0.4445, 0.6447, 0.8031], ["O", "1a", 0.4839, 0.8052, 0.0295], ["O", "1a", 0.5164, 0.0378, 0.1381], ["O", "1a", 0.5402, 0.5542, 0.1903], ["O", "1a", 0.5434, 0.2004, 0.3057], ["O", "1a", 0.5893, 0.1205, 0.7991], ["O", "1a", 0.6265, 0.2902, 0.925], ["O", "1a", 0.6256, 0.8415, 0.4226], ["O", "1a", 0.6985, 0.5753, 0.6103], ["O", "1a", 0.7523, 0.239, 0.4221], ["O", "1a", 0.8009, 0.0872, 0.6374], ["O", "1a", 0.8986, 0.3212, 0.0817], ["O", "1a", 0.9287, 0.6892, 0.2947]], "relaxed_in": "r²SCAN", "starting_structure": "a guess, made by putting other elements into another crystal's structure, and relaxing or resizing it with learned potentials", "slab": {"atoms": 76, "thickness_A": 38.1, "surface_cell": {"a": 5.95, "b": 5.97, "gamma": 60.1}}}, "values": {"mean_surface_energy_J_per_m2": null, "ionisation_energy_eV": null, "electron_affinity_eV": null}, "ground_state": {"method": "r²SCAN", "program": "dft", "energy_above_hull_meV_per_atom": 0, "magnetic_order": "none"}, "notes_on_the_results": {"notes": ["As cut, the slab has an electric field inside, from a polar cut or from charge that passes between its sides, and it wasn't relaxed. Another termination of this face needn't have one. Such a field tilts a slab's levels, and makes its energy depend on its thickness. So its figures are unreliable, and none is given as a value."], "on_the_method": {"known_error": "None applies, since it gives no value."}}, "run_times": {"this_property": ["The learned potential PET-OMat, first guess at the structure, which DFT may not use (38 atoms): 19 s on 4 vCPUs (AMD EPYC).", "The learned potential PET-OMat, screening and relaxations of candidate slabs, 7 runs: from 2.2 min (at most 128 atoms, 1 face) to 11 min (at most 128 atoms, 16 faces) on 16 vCPUs, summing to 37 min.", "r²SCAN single point, 32 runs: from 14 s (38 atoms, 40 k-points) to 8.6 min (38 atoms, 480 k-points) on 16 vCPUs, summing to 1.8 h.", "r²SCAN single point, 2 runs (190 atoms, 30 k-points, cell with vacuum): 12 to 14 min each on 32 vCPUs (Intel Xeon).", "r²SCAN single point with band energies, 2 runs (38 atoms, 16 k-points, bands at 1 k-point): 7 to 19 s each on 16 vCPUs.", "HSE06 single point with band energies (38 atoms, 16 k-points, bands at 3 k-points): 2.5 min on 32 vCPUs (Intel Xeon).", "Together these used 54 vCPU-hours.", "These runs were for 11 cuts of its faces together."]}}